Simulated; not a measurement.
{"formula": "GdOAt", "space_group": "P4/nmm", "property": "refractive index and optical absorption", "method": {"name": "r²SCAN+rVV10 by independent particles, moved to HSE06's gap, without excitons, local fields, phonons or spin–orbit coupling", "program": "dft", "known_error": "We have no test on magnets, and in our tests on 54 other crystals with direct gaps over 1.2 eV, it missed the refractive index measured below the gap by 3% on average."}, "notes": ["In a magnet one shift for all transitions is crude, and those within an ion's own shell, which colour many such crystals, are missing. Local fields would lower the index and the absorption most for light polarised perpendicular to its layers. In our tests on four layered semiconductors, that index less the one within the layers was 0.2 to 0.6 too high, so a large birefringence may be half the real one, and a small one many times too small or of the wrong sign. If p, d or f levels of At form a band edge, spin–orbit coupling mixes them, which can brighten a weak or forbidden transition, though not one that parity forbids, and can shrink the spread between polarisations. r²SCAN+rVV10 misplaces the f levels of Gd, so the transitions from or to them are unreliable.", "Spin–orbit coupling, which is left out, narrows the band gap by an estimated 0.80 eV, and may move the onsets by as much. A solar cell's efficiency could be far from this one.", "The onsets share the error of HSE06's gap. We have no test against measurement on compounds of Po or At, and in our tests on 56 of Tl, Pb or Bi, HSE06 without spin–orbit coupling missed the measured gap by 0.5 eV on average, and was usually too wide.", "Coordinates of k are in the reciprocal axes of the conventional cell.", "The remaining notes are on the crystal's structure and ground state.", "Nearly all the compounds of At from which the hull is built are copies of like elements' compounds, so a missing competing phase is likelier than usual.", "Spin–orbit coupling, left out unless a result names it, is strong in At. In our r²SCAN tests it raised four astatides' formation energies by 0.2 eV per At atom, lowered KAtF₄'s by as much, and narrowed the astatides' gaps by up to 0.9 eV.", "The gap in r²SCAN+rVV10 is typically 20 to 30% too narrow, by our tests.", "With spin–orbit coupling a gap in r²SCAN+rVV10 is usually too narrow, so it needn't be nearer the real one than the gap without.", "r²SCAN+rVV10 can choose the wrong magnetic order, or give one to a crystal that really has none."], "values": {"refractive_index_at_long_wavelengths": 2.25, "electronic_permittivity": 5.06, "refractive_index_at_589_nm": 2.33, "refractive_index_at_589_nm_by_polarisation": {"across c": 2.38, "along c": 2.23}, "birefringence_at_long_wavelengths": 0.13, "birefringence_at_589_nm": 0.151, "abbe_number": 21, "onset_of_direct_absorption_at_1_per_μm_eV": 3.89, "onset_above_band_gap_eV": 0.23, "onset_of_direct_absorption_at_10_per_μm_eV": 4.31, "direct_absorption_at_589_nm_per_μm": 0, "efficiency_of_an_ideal_solar_cell_0.5_μm_thick_by_direct_absorption_percent": 0.1}, "structure": {"origin_choice": 2, "cell": {"a": 4.003, "c": 9.485}, "sites": [["Gd", "2c", 0.25, 0.25, 0.116], ["O", "2a", 0.75, 0.25, 0], ["At", "2c", 0.25, 0.25, 0.6743]], "relaxed_in": "r²SCAN+rVV10", "starting_structure": "a guess, made by putting other elements into another crystal's structure, with its cell estimated from like compounds, by learned potentials and a fit to DFT's volumes"}, "ground_state": {"method": "r²SCAN+rVV10", "program": "dft", "energy_above_hull_meV_per_atom": 0, "magnetic_order": "antiferromagnetic"}, "notes_on_the_results": {"notes": ["Every transition is moved up by 0.82 eV, which makes the least direct gap 3.87 eV, as in HSE06. The band gap in HSE06 is 3.65 eV, and without phonons nothing is absorbed between the two.", "The transition across r²SCAN+rVV10's least direct gap, at a point near k = (0.37, 0, 0), is weak: its Kane energy 2|p|²/m is 0.13 eV, as a mean over polarisations (0.19 across c and 0.00 along c). That is summed over the 2 transitions within about 0.03 eV of the lowest. The first transition at that point whose mean Kane energy is 1 eV or more lies 1.31 eV higher.", "Some polarisation reaches 1 per μm at 3.88 eV, and at 4.00 eV all of them do, a spread of 0.12 eV. By axis, it is first reached at 3.88 eV across c and 4.00 eV along c.", "Up to 11 eV, the mean ε₂, smoothed by 0.1 eV, has peaks of 5.8 at 5.4 eV, 7.0 at 6.2 eV, 8.0 at 6.8 eV and 8.4 at 7.7 eV."]}, "run_times": {"this_property": ["HSE06 single point with band energies (6 atoms, 75 k-points, bands at 7 k-points, spin-polarised): 38 s on 16 vCPUs (AMD EPYC).", "r²SCAN+rVV10 single point with independent-particle optics, 2 runs (6 atoms, 256 k-points, spin-polarised): 2.1 min (1 k-point for the optics, 37 empty bands) and 12 min (53 empty bands, k·p interpolation between the k-points) on 4 vCPUs (Intel Xeon).", "Together these used 67 vCPU-minutes."]}}